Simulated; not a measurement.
{"material": "Fm-3m NaI(110) on R-3m SrCN₂(01-12)", "family": "junctions of semiconductors and insulators", "design": {"substrate": "SrCN2", "film": "NaI", "fit": 1}, "method": "One abrupt interface between two stoichiometric slabs in vacuum, at 0 K, with the film strained to the substrate. Indices are on the axes of each space group's standard setting. Each crystal was relaxed beforehand in r²SCAN+rVV10 in VASP. The learned potential PET-MAD ranked its faces and endings, and with D3 chose the arrangement, and but for magnetic metals and some other magnets set the film's thinning and inner displacements and each slab's far face, which DFT holds as they are. r²SCAN+rVV10 in our DFT code (PAW, 480 eV, dipole correction) relaxed up to 6 Å on each side of the interface, and the same atoms of each slab alone, for up to three pairs of endings. The values are those of the pair with the highest work of separation less the cost of its two cuts, which is the potential's less what the bare slabs gain in DFT. Band edges are those of the unstrained bulk crystals in HSE06, plus any spin–orbit shift from r²SCAN in VASP, lined up by the atoms' potentials in each slab's middle, and followed to the interface along any field there.", "check_against_measurements": {"summary": "The valence offsets were compared with published measurements on 103 pairs, whatever face was measured, and the conduction offsets on 40, many of them derived from measured gaps. They were 0.91 and 0.93 eV off (root mean square). Half of the valence offsets were within 0.38 eV, but 19 missed by over 1 eV, and the worst by 3.9 eV. Sorted afterwards, those with a face that is said to be made neutral by a partly filled plane, or with a warning of a field, did no better than predicting no change, and those with a gap of over 6 eV were about 1.2 eV off. The work and the dipole are unchecked. About a fifth of the library was added after this comparison: most of its magnets, ordered alloys and semimetals, every crystal of over 24 atoms, and those with Pr, Nd or a noble gas.", "properties": {"valence offset": {"bar": "missed, with a mean error in a change of 0.92 eV, against a bar of 0.35 and 1.76 for predicting no change", "least_change_taken_as_resolved": "0.95 eV"}, "conduction offset": {"bar": "missed, with a mean error in a change of 0.70 eV, against a bar of 0.35 and 1.42 for predicting no change", "least_change_taken_as_resolved": "0.95 eV"}}}, "known_limit": "Our DFT code often warns that a k-mesh, which is shifted off Γ, lacks the crystal's symmetry. For 107 bulk crystals with that warning, the HSE06 gaps were within 0.1 eV of VASP's. Its effect on the slabs is untested.", "warnings": ["Nothing tests how far the two crystals would react in time, or whether this interface could be grown. Other faces, endings or oxygen contents can give very different values."], "caution": "Some of these results are doubtful; see the notes after them.", "substrate": {"formula": "SrCN2", "space_group": "R-3m", "lattice_lengths_A": [3.952, 3.952, 15.122], "face": "(01-12)", "cells_in_the_ending": 1, "outer_planes_before_relaxing": "N, SrC at 0.5 Å, N at 1.0 Å", "on_the_relaxed_bare_face": "each element's outermost atom lies at a depth of 0.0 Å for N, 0.4 Å for C and 0.4 Å for Sr", "hse06_gap_eV": 4.41, "r2scan_rvv10_gap_without_spin_orbit_coupling_eV": 3.46, "spin_orbit_coupling_included": true, "bare_ionisation_energy_eV": 5.08, "bare_electron_affinity_eV": 0.68}, "film": {"formula": "NaI", "space_group": "Fm-3m", "lattice_lengths_A": [6.381, 6.381, 6.381], "face": "(110)", "cells_in_the_ending": 1, "outer_planes_before_relaxing": "NaI, NaI at 2.3 Å", "on_the_relaxed_bare_face": "each element's outermost atom lies at a depth of 0.0 Å for I and 0.3 Å for Na", "note": "The lattice lengths are the unstrained crystal's, and the bare levels the strained film's.", "hse06_gap_eV": 4.47, "r2scan_rvv10_gap_without_spin_orbit_coupling_eV": 4.49, "spin_orbit_coupling_included": true, "bare_ionisation_energy_eV": 6.17, "bare_electron_affinity_eV": 1.7}, "fit": "3 cells of NaI(110) on 4 of SrCN₂(01-12), with [1-1-2] along [2-1-10], in 87.5 Å² and 144 atoms; the film is strained by +1.1% and +0.1% in the plane and −0.3% along its normal", "values": {"valence_offset_eV": -0.29, "conduction_offset_eV": -0.23, "work_of_separation_J_per_m2": 0.44, "shortest_distance_across_A": 2.46, "interface_dipole_eV": 0.79, "alignment": "staggered (type II), with the lower conduction edge in NaI and the higher valence edge in SrCN₂"}, "standard_errors": {}, "definitions": {"valence_offset_eV": "The film's valence edge less the substrate's.", "conduction_offset_eV": "The film's conduction edge less the substrate's.", "work_of_separation_J_per_m2": "The energy to part the interface into two relaxed slabs, with the film still strained.", "shortest_distance_across_A": "The shortest distance between an atom of the substrate and one of the film.", "interface_dipole_eV": "How far joining raises the film's levels against the substrate's, from where a common vacuum level puts them."}, "search": ["the learned potential PET-MAD, with D3's dispersion, relaxed 32 placings, and has a work of separation of 0.45 J/m² for this one", "SrCN₂ ends, before relaxing and in one cell of its face, in N, SrC at 0.5 Å, N at 1.0 Å", "NaI ends, before relaxing and in one cell of its face, in NaI, NaI at 2.3 Å"], "other_endings": [], "bonding": "shortest distance across 2.46 Å (Na–N, the film's atom first); contacts within 1.17 times their covalent radii and 0.7 Å of both atoms' shortest: Na–N 4.6 per nm² at 2.46–2.76 Å, I–Sr 4.6 per nm² at 3.34–3.56 Å", "structure": {"cell_A": [[7.904, 0.0, 0.0], [0.0, 11.066, 0.0], [0.0, 0.0, 48.0]], "symbols": "N Sr C N N Sr C N N Sr C N N Sr C N N Sr C N N Sr C N N Sr C N N Sr C N N Sr C N N Sr C N N Sr C N N Sr C N N Sr C N N Sr C N N Sr C N N Sr C N N Sr C N N Sr C N N Sr C N N Sr C N N Sr C N N Sr C N N Sr C N N Sr C N Na I Na I Na I Na I Na I Na I Na I Na I Na I Na I Na I Na I Na I Na I Na I Na I Na I Na I Na I Na I Na I Na I Na I Na I", "substrate_atoms": 96, "positions_from_the_learned_potential_A": [[3.95, 2.3, 6.88], [1.98, 3.84, 7.27], [0.0, 1.14, 7.23], [0.0, 11.02, 7.61], [1.98, 3.76, 9.84], [0.0, 5.4, 10.27], [1.98, 2.62, 10.31], [1.98, 1.5, 10.79], [3.95, 5.19, 12.91], [1.98, 1.3, 13.41], [0.0, 4.07, 13.41], [0.0, 2.94, 13.92], [1.98, 1.07, 16.02], [0.0, 2.71, 16.53], [1.98, 5.48, 16.53], [1.98, 4.35, 17.04], [3.91, 2.48, 19.14], [2.02, 4.22, 19.64], [0.09, 1.39, 19.65], [0.09, 0.28, 20.17], [2.27, 4.52, 22.28], [7.79, 0.84, 22.71], [2.23, 3.36, 22.72], [2.16, 2.2, 23.1], [3.95, 7.83, 6.88], [1.98, 9.38, 7.27], [0.0, 6.67, 7.23], [0.0, 5.49, 7.61], [1.98, 9.29, 9.84], [0.0, 10.93, 10.27], [1.98, 8.16, 10.31], [1.98, 7.03, 10.79], [3.95, 10.72, 12.91], [1.98, 6.83, 13.41], [0.0, 9.6, 13.41], [0.0, 8.48, 13.92], [1.98, 6.6, 16.02], [0.0, 8.24, 16.53], [1.98, 11.01, 16.53], [1.98, 9.89, 17.04], [4.01, 8.12, 19.11], [1.93, 9.55, 19.69], [7.82, 6.89, 19.61], [7.86, 5.77, 20.11], [1.64, 10.1, 23.15], [0.22, 6.05, 22.68], [1.78, 9.02, 22.58], [1.93, 7.98, 21.95], [0.0, 2.3, 6.88], [5.93, 3.84, 7.27], [3.95, 1.14, 7.23], [3.96, 11.02, 7.61], [5.93, 3.76, 9.84], [3.95, 5.4, 10.27], [5.93, 2.62, 10.31], [5.93, 1.5, 10.79], [7.9, 5.19, 12.91], [5.93, 1.3, 13.41], [3.95, 4.07, 13.41], [3.95, 2.94, 13.92], [5.93, 1.07, 16.02], [3.95, 2.71, 16.53], [5.93, 5.48, 16.53], [5.93, 4.35, 17.04], [0.08, 2.52, 19.16], [5.94, 4.03, 19.74], [3.86, 1.35, 19.62], [3.82, 0.22, 20.1], [5.84, 4.75, 22.7], [3.95, 0.43, 22.65], [5.78, 3.53, 22.52], [5.76, 2.33, 22.23], [0.0, 7.83, 6.88], [5.93, 9.38, 7.27], [3.95, 6.67, 7.23], [3.96, 5.49, 7.61], [5.93, 9.29, 9.84], [3.95, 10.93, 10.27], [5.93, 8.16, 10.31], [5.93, 7.03, 10.79], [7.9, 10.72, 12.91], [5.93, 6.83, 13.41], [3.95, 9.6, 13.41], [3.95, 8.48, 13.92], [5.93, 6.6, 16.02], [3.95, 8.24, 16.53], [5.93, 11.01, 16.53], [5.93, 9.89, 17.04], [7.8, 8.02, 19.12], [5.94, 9.78, 19.67], [4.05, 6.95, 19.48], [4.07, 5.8, 19.9], [5.91, 9.78, 22.28], [4.01, 6.47, 22.4], [6.17, 8.78, 22.95], [6.42, 7.75, 23.59], [6.9, 2.13, 40.87], [4.27, 3.98, 41.12], [2.95, 2.14, 38.95], [5.58, 0.29, 38.82], [6.89, 2.14, 36.61], [4.26, 3.98, 36.61], [2.94, 2.14, 34.36], [5.57, 0.29, 34.36], [6.89, 2.14, 32.11], [4.26, 3.98, 32.11], [2.95, 2.11, 29.83], [5.56, 0.28, 29.88], [6.88, 2.16, 27.71], [4.27, 4.0, 27.62], [2.72, 2.38, 25.48], [5.66, 0.34, 25.51], [1.63, 5.82, 40.87], [6.9, 7.66, 41.12], [5.58, 5.83, 38.95], [0.31, 3.98, 38.82], [1.62, 5.83, 36.61], [6.89, 7.67, 36.61], [5.57, 5.83, 34.36], [0.3, 3.98, 34.36], [1.62, 5.83, 32.11], [6.89, 7.67, 32.11], [5.57, 5.83, 29.88], [0.31, 3.96, 29.92], [1.61, 5.78, 27.74], [6.92, 7.72, 27.7], [5.77, 6.09, 25.35], [0.16, 4.07, 25.53], [4.27, 9.51, 40.87], [1.63, 0.29, 41.12], [0.31, 9.51, 38.95], [2.94, 7.67, 38.82], [4.26, 9.52, 36.61], [1.62, 0.29, 36.61], [0.3, 9.52, 34.36], [2.94, 7.67, 34.36], [4.26, 9.52, 32.11], [1.62, 0.29, 32.11], [0.33, 9.55, 29.87], [2.94, 7.68, 29.88], [4.24, 9.48, 27.59], [1.63, 0.26, 27.49], [0.29, 9.17, 25.13], [2.93, 7.39, 25.45]], "relaxed_positions_A": [[3.95, 2.3, 6.88], [1.98, 3.84, 7.27], [0.0, 1.14, 7.23], [0.0, 11.02, 7.61], [1.98, 3.76, 9.84], [0.0, 5.4, 10.27], [1.98, 2.62, 10.31], [1.98, 1.5, 10.79], [3.95, 5.19, 12.91], [1.98, 1.3, 13.41], [0.0, 4.07, 13.41], [0.0, 2.94, 13.92], [1.98, 1.07, 16.02], [0.0, 2.71, 16.53], [1.98, 5.48, 16.53], [1.98, 4.35, 17.04], [3.9, 2.47, 19.13], [2.02, 4.22, 19.63], [0.1, 1.39, 19.64], [0.1, 0.27, 20.15], [2.28, 4.52, 22.28], [7.8, 0.84, 22.69], [2.23, 3.36, 22.68], [2.16, 2.2, 23.08], [3.95, 7.83, 6.88], [1.98, 9.38, 7.27], [0.0, 6.67, 7.23], [0.0, 5.49, 7.61], [1.98, 9.29, 9.84], [0.0, 10.93, 10.27], [1.98, 8.16, 10.31], [1.98, 7.03, 10.79], [3.95, 10.72, 12.91], [1.98, 6.83, 13.41], [0.0, 9.6, 13.41], [0.0, 8.48, 13.92], [1.98, 6.6, 16.02], [0.0, 8.24, 16.53], [1.98, 11.01, 16.53], [1.98, 9.89, 17.04], [4.03, 8.12, 19.12], [1.93, 9.54, 19.68], [7.81, 6.88, 19.6], [7.85, 5.76, 20.09], [1.63, 10.1, 23.13], [0.21, 6.04, 22.65], [1.77, 9.02, 22.56], [1.93, 7.96, 21.94], [0.0, 2.3, 6.88], [5.93, 3.84, 7.27], [3.95, 1.14, 7.23], [3.96, 11.02, 7.61], [5.93, 3.76, 9.84], [3.95, 5.4, 10.27], [5.93, 2.62, 10.31], [5.93, 1.5, 10.79], [7.9, 5.19, 12.91], [5.93, 1.3, 13.41], [3.95, 4.07, 13.41], [3.95, 2.94, 13.92], [5.93, 1.07, 16.02], [3.95, 2.71, 16.53], [5.93, 5.48, 16.53], [5.93, 4.35, 17.04], [0.09, 2.52, 19.16], [5.93, 4.02, 19.73], [3.85, 1.34, 19.61], [3.81, 0.21, 20.1], [5.83, 4.73, 22.66], [3.94, 0.41, 22.64], [5.78, 3.51, 22.49], [5.75, 2.31, 22.21], [0.0, 7.83, 6.88], [5.93, 9.38, 7.27], [3.95, 6.67, 7.23], [3.96, 5.49, 7.61], [5.93, 9.29, 9.84], [3.95, 10.93, 10.27], [5.93, 8.16, 10.31], [5.93, 7.03, 10.79], [7.9, 10.72, 12.91], [5.93, 6.83, 13.41], [3.95, 9.6, 13.41], [3.95, 8.48, 13.92], [5.93, 6.6, 16.02], [3.95, 8.24, 16.53], [5.93, 11.01, 16.53], [5.93, 9.89, 17.04], [7.79, 8.01, 19.12], [5.94, 9.8, 19.64], [4.06, 6.94, 19.47], [4.08, 5.78, 19.87], [5.91, 9.77, 22.26], [4.03, 6.47, 22.37], [6.17, 8.76, 22.92], [6.41, 7.74, 23.56], [6.91, 2.13, 40.91], [4.27, 3.97, 41.16], [2.95, 2.14, 38.99], [5.58, 0.29, 38.86], [6.9, 2.14, 36.65], [4.26, 3.98, 36.65], [2.94, 2.14, 34.4], [5.58, 0.29, 34.4], [6.9, 2.14, 32.15], [4.26, 3.98, 32.15], [2.95, 2.11, 29.84], [5.56, 0.28, 29.89], [6.88, 2.16, 27.7], [4.27, 4.0, 27.62], [2.73, 2.39, 25.46], [5.67, 0.33, 25.5], [1.64, 5.82, 40.91], [6.9, 7.66, 41.16], [5.59, 5.82, 38.99], [0.31, 3.98, 38.86], [1.63, 5.82, 36.65], [6.9, 7.67, 36.65], [5.58, 5.82, 34.4], [0.31, 3.98, 34.4], [1.63, 5.82, 32.15], [6.9, 7.67, 32.15], [5.57, 5.83, 29.89], [0.31, 3.96, 29.93], [1.61, 5.78, 27.73], [6.93, 7.72, 27.7], [5.77, 6.1, 25.35], [0.16, 4.08, 25.52], [4.27, 9.51, 40.91], [1.63, 0.29, 41.16], [0.32, 9.51, 38.99], [2.95, 7.67, 38.86], [4.26, 9.51, 36.65], [1.63, 0.29, 36.65], [0.31, 9.51, 34.4], [2.94, 7.67, 34.4], [4.26, 9.51, 32.15], [1.63, 0.29, 32.15], [0.33, 9.56, 29.88], [2.94, 7.68, 29.9], [4.24, 9.47, 27.58], [1.62, 0.25, 27.47], [0.27, 9.17, 25.13], [2.93, 7.41, 25.44]], "largest_force_eV_per_A": 0.04}, "notes_on_the_results": {"warnings": ["The joined cell has rearranged, moving an atom of N in SrCN₂ by 1.5 Å, and another search could end elsewhere."]}, "run_times": ["structure search with the learned potential PET-MAD and D3 (144 atoms): 753 s on 16 vCPUs (AMD EPYC).", "r²SCAN+rVV10 potentials and edges of a bulk crystal in our DFT code, 2 runs (2 to 4 atoms): 7 to 8 s each on 16 vCPUs (AMD EPYC, Intel Xeon).", "HSE06 band edges of a bulk crystal in our DFT code, 2 runs (2 to 4 atoms): 5 to 6 s each on 16 vCPUs (AMD EPYC).", "r²SCAN+rVV10 relaxation of a slab in our DFT code, 3 runs (48 to 144 atoms): 24 to 218 s each on 16 vCPUs (Intel Xeon).", "r²SCAN+rVV10 single point of a slab in our DFT code, 3 runs (48 to 144 atoms): 31 to 123 s each on 16 vCPUs (AMD EPYC, Intel Xeon)."]}